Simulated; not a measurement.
{"material": "R-3c LaAlO₃(11-20) on Fd-3m Gd₂Sn₂O₇(110)", "family": "junctions of semiconductors and insulators", "design": {"substrate": "Gd2Sn2O7", "film": "LaAlO3", "fit": 1}, "method": "One abrupt interface between two stoichiometric slabs in vacuum, at 0 K, with the film strained to the substrate. Indices are on the axes of each space group's standard setting. Each crystal was relaxed beforehand in r²SCAN+rVV10 in VASP. The learned potential PET-MAD ranked its faces and endings, and with D3 chose the arrangement, and but for magnetic metals and some other magnets set the film's thinning and inner displacements and each slab's far face, which DFT holds as they are. r²SCAN+rVV10 in our DFT code (PAW, 480 eV, dipole correction) relaxed up to 6 Å on each side of the interface, and the same atoms of each slab alone, for up to three pairs of endings. The values are those of the pair with the highest work of separation less the cost of its two cuts, which is the potential's less what the bare slabs gain in DFT. Band edges are those of the unstrained bulk crystals in HSE06, plus any spin–orbit shift from r²SCAN in VASP, lined up by the atoms' potentials in each slab's middle, and followed to the interface along any field there.", "check_against_measurements": {"summary": "The valence offsets were compared with published measurements on 103 pairs, whatever face was measured, and the conduction offsets on 40, many of them derived from measured gaps. They were 0.91 and 0.93 eV off (root mean square). Half of the valence offsets were within 0.38 eV, but 19 missed by over 1 eV, and the worst by 3.9 eV. Sorted afterwards, those with a face that is said to be made neutral by a partly filled plane, or with a warning of a field, did no better than predicting no change, and those with a gap of over 6 eV were about 1.2 eV off. The work and the dipole are unchecked. About a fifth of the library was added after this comparison: most of its magnets, ordered alloys and semimetals, every crystal of over 24 atoms, and those with Pr, Nd or a noble gas.", "properties": {"valence offset": {"bar": "missed, with a mean error in a change of 0.92 eV, against a bar of 0.35 and 1.76 for predicting no change", "least_change_taken_as_resolved": "0.95 eV"}, "conduction offset": {"bar": "missed, with a mean error in a change of 0.70 eV, against a bar of 0.35 and 1.42 for predicting no change", "least_change_taken_as_resolved": "0.95 eV"}}}, "known_limit": "Where our DFT code holds a lanthanide's 4f shell in the core, it uses pslibrary's PAW files with an added f projector. That projector was set by agreement with VASP, so a repeat in VASP isn't wholly independent.", "warnings": ["The 4f electrons of Gd are held in the core, as for a trivalent atom, by pslibrary's PAW files with an added f projector that was set by agreement with VASP.", "Nothing tests how far the two crystals would react in time, or whether this interface could be grown. Other faces, endings or oxygen contents can give very different values."], "caution": "Some of these results are doubtful; see the notes after them.", "substrate": {"formula": "Gd2Sn2O7", "space_group": "Fd-3m", "lattice_lengths_A": [10.43, 10.43, 10.43], "face": "(110)", "cells_in_the_ending": 1, "outer_planes_before_relaxing": "GdSnO₂, O₂ at 0.6 Å, Gd₂Sn₂O₆ at 2.1 Å (the cut goes through a plane of Gd₂Sn₂O₄, and leaves it partly filled, with GdSnO₂)", "on_the_relaxed_bare_face": "each element's outermost atom lies at a depth of 0.0 Å for O, 0.3 Å for Sn and 0.3 Å for Gd", "hse06_gap_eV": 4.56, "r2scan_rvv10_gap_without_spin_orbit_coupling_eV": 3.6, "spin_orbit_coupling_included": true, "bare_ionisation_energy_eV": 7.09, "bare_electron_affinity_eV": 2.53}, "film": {"formula": "LaAlO3", "space_group": "R-3c", "lattice_lengths_A": [5.35, 5.35, 13.066], "face": "(11-20)", "cells_in_the_ending": 1, "outer_planes_before_relaxing": "O₂, La₂Al₂O at 1.4 Å, O at 1.6 Å, O₄ at 2.8 Å (the cut goes through a plane of O₄, and leaves it partly filled, with O₂)", "on_the_relaxed_bare_face": "each element's outermost atom lies at a depth of 0.0 Å for O, 0.9 Å for La and 1.1 Å for Al", "note": "The lattice lengths are the unstrained crystal's, and the bare levels the strained film's.", "hse06_gap_eV": 5.24, "r2scan_rvv10_gap_without_spin_orbit_coupling_eV": 4.34, "spin_orbit_coupling_included": true, "bare_ionisation_energy_eV": 7.55, "bare_electron_affinity_eV": 2.31}, "fit": "2 cells of LaAlO₃(11-20) on 1 of Gd₂Sn₂O₇(110), with [2-201] along [1-10], in 76.9 Å² and 250 atoms; the film is strained by −2.2% and −2.5% in the plane and +1.3% along its normal", "values": {"valence_offset_eV": 1.09, "conduction_offset_eV": 1.78, "work_of_separation_J_per_m2": 1.06, "shortest_distance_across_A": 1.92, "interface_dipole_eV": 1.55, "alignment": "staggered (type II), with the lower conduction edge in Gd₂Sn₂O₇ and the higher valence edge in LaAlO₃"}, "standard_errors": {}, "definitions": {"valence_offset_eV": "The film's valence edge less the substrate's.", "conduction_offset_eV": "The film's conduction edge less the substrate's.", "work_of_separation_J_per_m2": "The energy to part the interface into two relaxed slabs, with the film still strained.", "shortest_distance_across_A": "The shortest distance between an atom of the substrate and one of the film.", "interface_dipole_eV": "How far joining raises the film's levels against the substrate's, from where a common vacuum level puts them."}, "search": ["the learned potential PET-MAD, with D3's dispersion, relaxed 32 placings of 3 pairs of endings, and has a work of separation of 1.22 J/m² for this one", "Gd₂Sn₂O₇ ends, before relaxing and in one cell of its face, in GdSnO₂, O₂ at 0.6 Å, Gd₂Sn₂O₆ at 2.1 Å (the cut goes through a plane of Gd₂Sn₂O₄, and leaves it partly filled, with GdSnO₂)", "LaAlO₃ ends, before relaxing and in one cell of its face, in O₂, La₂Al₂O at 1.4 Å, O at 1.6 Å, O₄ at 2.8 Å (the cut goes through a plane of O₄, and leaves it partly filled, with O₂)", "the potential has no spin, and was given Y in place of Gd"], "other_endings": ["in the same DFT with LaAlO₃ ending in O₂, La₂Al₂O at 1.2 Å, O at 1.4 Å, O₄ at 2.6 Å (the cut goes through a plane of O₄, and leaves it partly filled, with O₂), which ranks 0.07 J/m² behind: valence offset −0.26 eV, conduction offset +0.43 eV, dipole +0.33 eV and work of separation 0.88 J/m², with a bare ionisation energy of 7.67 eV for LaAlO₃ and O–Sn nearest across (its joined cell's furthest atom, of O, moved 0.62 Å)", "in the same DFT with LaAlO₃ ending in another arrangement of the same planes, which ranks 0.13 J/m² behind: valence offset −0.26 eV, conduction offset +0.43 eV, dipole +0.38 eV and work of separation 0.87 J/m², with a bare ionisation energy of 7.73 eV for LaAlO₃ and O–Sn nearest across (its joined cell's furthest atom, of O, moved 0.61 Å)"], "bonding": "shortest distance across 1.92 Å (Al–O, the film's atom first); contacts within 1.17 times their covalent radii and 0.7 Å of both atoms' shortest: Al–O 1.3 per nm² at 1.92 Å, O–Sn 1.3 per nm² at 2.09 Å, O–Gd 1.3 per nm² at 2.18 Å, La–O 2.6 per nm² at 2.56–2.69 Å", "structure": {"cell_A": [[7.375, 0.0, 0.0], [0.0, 10.43, 0.0], [0.0, 0.0, 51.84]], "symbols": "O O Gd Sn O O Gd Gd Sn Sn O O O O O O O O O O Gd Gd Sn Sn O O O O Gd Gd Sn Sn O O O O O O O O O O Gd Gd Sn Sn O O O O Gd Gd Sn Sn O O O O O O O O O O Gd Gd Sn Sn O O O O Gd Gd Sn Sn O O O O O O O O O O Gd Gd Sn Sn O O O O Gd Gd Sn Sn O O O O O O O O Gd Sn O O O O O La La Al Al O O O O O O La La Al Al O O O O O O La La Al Al O O O O O O La La Al Al O O O O O O La La Al Al O O O O O O La La Al Al O O O O O O La La Al Al O O O O O O La La Al Al O O O O O O La La Al Al O O O O O O La La Al Al O O O O O O La La Al Al O O O O O O La La Al Al O O O O O O La La Al Al O O O O O O La La Al Al O O O", "substrate_atoms": 110, "positions_from_the_learned_potential_A": [[5.66, 2.61, 6.54], [1.72, 2.61, 6.54], [3.69, 3.91, 6.85], [7.37, 3.71, 6.8], [1.5, 5.18, 6.97], [5.88, 5.18, 6.97], [1.85, 1.31, 8.57], [5.52, 1.32, 8.57], [1.76, 6.42, 8.54], [5.62, 6.42, 8.54], [3.69, 2.79, 8.62], [7.37, 0.16, 8.66], [7.37, 7.39, 8.5], [3.69, 5.89, 8.2], [7.37, 2.98, 8.65], [3.69, 10.33, 8.49], [1.62, 5.19, 10.13], [2.15, 7.84, 9.95], [5.23, 7.84, 9.95], [5.76, 5.19, 10.13], [7.37, 9.18, 10.27], [3.69, 3.81, 10.52], [0.0, 3.9, 10.41], [3.69, 9.18, 10.23], [5.79, 2.62, 10.69], [5.26, 10.4, 10.69], [2.11, 10.4, 10.69], [1.59, 2.62, 10.69], [5.53, 6.52, 12.21], [1.84, 6.52, 12.21], [5.53, 1.3, 12.21], [1.84, 1.3, 12.21], [0.0, 7.82, 12.21], [3.69, 5.21, 12.21], [3.69, 2.21, 12.21], [0.0, 0.4, 12.21], [3.69, 8.22, 12.21], [0.0, 4.82, 12.21], [5.25, 0.0, 13.77], [5.81, 2.61, 13.77], [1.56, 2.61, 13.77], [2.12, 0.0, 13.77], [3.69, 3.91, 14.05], [0.0, 9.13, 14.05], [3.69, 9.13, 14.05], [0.0, 3.91, 14.05], [2.12, 7.82, 14.33], [1.56, 5.21, 14.33], [5.81, 5.21, 14.33], [5.25, 7.82, 14.33], [1.84, 1.3, 15.9], [5.53, 1.3, 15.9], [1.84, 6.52, 15.9], [5.53, 6.52, 15.9], [3.69, 2.61, 15.9], [0.0, 0.0, 15.9], [0.0, 7.43, 15.9], [3.69, 5.61, 15.9], [0.0, 3.0, 15.9], [3.69, 10.03, 15.9], [1.56, 5.21, 17.46], [2.12, 7.82, 17.46], [5.25, 7.82, 17.46], [5.81, 5.21, 17.46], [0.0, 9.13, 17.74], [3.69, 3.91, 17.74], [0.0, 3.91, 17.74], [3.69, 9.13, 17.74], [5.81, 2.61, 18.02], [5.25, 0.0, 18.02], [2.12, 0.0, 18.02], [1.56, 2.61, 18.02], [5.53, 6.55, 19.51], [1.87, 6.58, 19.54], [5.55, 1.29, 19.56], [1.82, 1.28, 19.53], [0.01, 7.82, 19.59], [3.7, 5.24, 19.53], [3.68, 2.2, 19.56], [7.37, 0.38, 19.55], [3.69, 8.23, 19.64], [7.35, 4.83, 19.61], [5.24, 10.42, 21.08], [5.81, 2.61, 21.14], [1.52, 2.59, 21.07], [2.09, 10.41, 21.08], [3.67, 3.78, 21.21], [7.35, 9.19, 21.49], [3.69, 9.18, 21.54], [7.37, 3.92, 21.44], [2.15, 7.84, 21.8], [1.68, 5.18, 21.64], [5.7, 5.18, 21.71], [5.31, 7.9, 21.78], [1.84, 1.27, 22.99], [5.46, 1.36, 23.18], [1.82, 6.42, 23.22], [5.66, 6.53, 23.19], [3.55, 2.82, 23.16], [7.33, 0.2, 23.1], [0.07, 7.4, 23.34], [3.75, 6.28, 23.78], [0.11, 3.02, 23.31], [3.66, 10.35, 23.25], [1.68, 4.95, 24.62], [5.94, 5.26, 24.7], [3.92, 4.22, 24.89], [7.34, 3.86, 25.16], [5.49, 2.53, 25.21], [0.61, 2.38, 26.38], [0.44, 10.23, 45.3], [4.09, 10.22, 45.28], [5.96, 3.2, 44.5], [5.96, 0.74, 44.32], [2.26, 0.74, 44.27], [0.4, 3.54, 44.19], [4.14, 3.53, 44.18], [2.26, 3.24, 44.34], [4.16, 2.05, 43.0], [0.34, 9.84, 42.76], [0.37, 2.08, 42.96], [4.19, 9.81, 42.73], [2.27, 0.77, 41.64], [2.26, 3.38, 41.52], [5.96, 3.37, 41.48], [4.11, 0.79, 41.53], [0.43, 0.79, 41.53], [5.95, 0.82, 41.4], [0.5, 9.91, 40.15], [4.02, 2.14, 40.22], [4.03, 9.97, 40.1], [0.51, 2.09, 40.17], [5.95, 3.39, 38.96], [5.95, 0.78, 38.83], [2.26, 0.78, 38.81], [0.42, 3.39, 38.82], [4.11, 3.39, 38.82], [2.27, 3.39, 38.68], [4.2, 2.04, 37.51], [0.33, 9.95, 37.51], [0.34, 2.12, 37.42], [4.2, 9.87, 37.42], [2.27, 0.78, 36.25], [2.26, 3.39, 36.12], [5.95, 3.39, 36.1], [4.11, 0.78, 36.11], [0.42, 0.78, 36.11], [5.95, 0.78, 35.97], [0.51, 9.87, 34.8], [4.02, 2.12, 34.8], [4.02, 9.95, 34.71], [0.51, 2.04, 34.71], [5.95, 3.39, 33.54], [5.95, 0.78, 33.41], [2.26, 0.78, 33.39], [0.42, 3.39, 33.4], [4.11, 3.39, 33.4], [2.27, 3.39, 33.26], [4.19, 2.09, 32.06], [0.36, 9.96, 32.13], [0.34, 2.14, 32.01], [4.18, 9.91, 32.08], [2.26, 0.81, 30.86], [2.26, 3.33, 30.72], [5.97, 3.31, 30.68], [4.13, 0.78, 30.66], [0.41, 0.78, 30.65], [5.96, 0.76, 30.69], [0.53, 9.78, 29.49], [4.06, 2.05, 29.3], [3.99, 9.8, 29.49], [0.48, 2.02, 29.25], [5.93, 3.34, 28.07], [6.01, 0.97, 27.09], [2.19, 0.8, 27.75], [0.4, 8.75, 28.03], [4.12, 3.51, 28.2], [2.27, 8.38, 27.76], [0.43, 10.07, 26.83], [4.06, 10.23, 26.86], [0.44, 5.02, 45.3], [4.09, 5.01, 45.28], [5.96, 8.42, 44.5], [5.96, 5.96, 44.32], [2.26, 5.95, 44.27], [0.4, 8.76, 44.19], [4.14, 8.75, 44.18], [2.26, 8.45, 44.34], [4.16, 7.26, 43.0], [0.34, 4.63, 42.76], [0.37, 7.29, 42.96], [4.19, 4.6, 42.73], [2.27, 5.99, 41.64], [2.26, 8.59, 41.52], [5.96, 8.58, 41.48], [4.11, 6.01, 41.53], [0.43, 6.0, 41.53], [5.95, 6.03, 41.4], [0.5, 4.7, 40.15], [4.02, 7.35, 40.22], [4.03, 4.75, 40.1], [0.51, 7.3, 40.17], [5.95, 8.6, 38.96], [5.95, 6.0, 38.83], [2.26, 6.0, 38.81], [0.42, 8.6, 38.82], [4.11, 8.6, 38.82], [2.27, 8.6, 38.68], [4.2, 7.26, 37.51], [0.33, 4.73, 37.51], [0.34, 7.34, 37.42], [4.2, 4.65, 37.42], [2.27, 5.99, 36.25], [2.26, 8.6, 36.12], [5.95, 8.6, 36.1], [4.11, 6.0, 36.11], [0.42, 6.0, 36.11], [5.95, 6.0, 35.97], [0.51, 4.65, 34.8], [4.02, 7.34, 34.8], [4.02, 4.73, 34.71], [0.51, 7.26, 34.71], [5.95, 8.6, 33.54], [5.95, 6.0, 33.41], [2.26, 6.0, 33.39], [0.42, 8.6, 33.4], [4.11, 8.6, 33.4], [2.27, 8.6, 33.26], [4.19, 7.31, 32.06], [0.35, 4.75, 32.12], [0.33, 7.35, 32.0], [4.19, 4.72, 32.1], [2.26, 6.04, 30.79], [2.27, 8.62, 30.73], [5.94, 8.66, 30.68], [4.12, 6.01, 30.74], [0.41, 6.0, 30.72], [5.96, 6.01, 30.62], [0.49, 4.62, 29.46], [4.07, 7.26, 29.24], [4.07, 4.67, 29.52], [0.43, 7.23, 29.19], [5.92, 8.42, 27.84], [5.93, 5.97, 28.09], [2.24, 5.96, 28.05], [0.47, 3.4, 28.01], [4.1, 8.81, 28.02], [2.34, 3.35, 27.98], [0.31, 4.94, 26.91], [4.09, 4.9, 26.93]], "relaxed_positions_A": [[5.66, 2.61, 6.54], [1.72, 2.61, 6.54], [3.69, 3.91, 6.85], [7.37, 3.71, 6.8], [1.5, 5.18, 6.97], [5.88, 5.18, 6.97], [1.85, 1.31, 8.57], [5.52, 1.32, 8.57], [1.76, 6.42, 8.54], [5.62, 6.42, 8.54], [3.69, 2.79, 8.62], [7.37, 0.16, 8.66], [7.37, 7.39, 8.5], [3.69, 5.89, 8.2], [7.37, 2.98, 8.65], [3.69, 10.33, 8.49], [1.62, 5.19, 10.13], [2.15, 7.84, 9.95], [5.23, 7.84, 9.95], [5.76, 5.19, 10.13], [7.37, 9.18, 10.27], [3.69, 3.81, 10.52], [0.0, 3.9, 10.41], [3.69, 9.18, 10.23], [5.79, 2.62, 10.69], [5.26, 10.4, 10.69], [2.11, 10.4, 10.69], [1.59, 2.62, 10.69], [5.53, 6.52, 12.21], [1.84, 6.52, 12.21], [5.53, 1.3, 12.21], [1.84, 1.3, 12.21], [0.0, 7.82, 12.21], [3.69, 5.21, 12.21], [3.69, 2.21, 12.21], [0.0, 0.4, 12.21], [3.69, 8.22, 12.21], [0.0, 4.82, 12.21], [5.25, 0.0, 13.77], [5.81, 2.61, 13.77], [1.56, 2.61, 13.77], [2.12, 0.0, 13.77], [3.69, 3.91, 14.05], [0.0, 9.13, 14.05], [3.69, 9.13, 14.05], [0.0, 3.91, 14.05], [2.12, 7.82, 14.33], [1.56, 5.21, 14.33], [5.81, 5.21, 14.33], [5.25, 7.82, 14.33], [1.84, 1.3, 15.9], [5.53, 1.3, 15.9], [1.84, 6.52, 15.9], [5.53, 6.52, 15.9], [3.69, 2.61, 15.9], [0.0, 0.0, 15.9], [0.0, 7.43, 15.9], [3.69, 5.61, 15.9], [0.0, 3.0, 15.9], [3.69, 10.03, 15.9], [1.56, 5.21, 17.46], [2.12, 7.82, 17.46], [5.25, 7.82, 17.46], [5.81, 5.21, 17.46], [0.0, 9.13, 17.74], [3.69, 3.91, 17.74], [0.0, 3.91, 17.74], [3.69, 9.13, 17.74], [5.81, 2.61, 18.02], [5.25, 0.0, 18.02], [2.12, 0.0, 18.02], [1.56, 2.61, 18.02], [5.52, 6.55, 19.56], [1.86, 6.57, 19.59], [5.54, 1.28, 19.58], [1.82, 1.28, 19.55], [0.0, 7.82, 19.59], [3.69, 5.23, 19.55], [3.68, 2.19, 19.57], [7.37, 0.4, 19.54], [3.67, 8.24, 19.63], [7.35, 4.79, 19.62], [5.24, 10.39, 21.06], [5.81, 2.59, 21.17], [1.52, 2.58, 21.1], [2.09, 10.41, 21.1], [3.67, 3.76, 21.27], [7.33, 9.17, 21.52], [3.68, 9.18, 21.55], [7.37, 3.89, 21.47], [2.14, 7.83, 21.79], [1.65, 5.18, 21.65], [5.72, 5.17, 21.71], [5.28, 7.87, 21.76], [1.83, 1.25, 23.06], [5.46, 1.36, 23.32], [1.79, 6.42, 23.22], [5.64, 6.52, 23.19], [3.55, 2.79, 23.23], [7.31, 0.17, 23.14], [0.05, 7.4, 23.3], [3.73, 6.26, 23.74], [0.07, 3.02, 23.34], [3.67, 10.3, 23.26], [1.64, 4.96, 24.59], [5.91, 5.25, 24.69], [3.86, 4.25, 25.0], [7.3, 3.87, 25.22], [5.49, 2.59, 25.3], [0.62, 2.42, 26.44], [0.53, 10.31, 45.38], [4.18, 10.3, 45.36], [6.04, 3.28, 44.59], [6.04, 0.82, 44.4], [2.35, 0.82, 44.35], [0.49, 3.62, 44.28], [4.22, 3.61, 44.26], [2.35, 3.32, 44.42], [4.25, 2.13, 43.08], [0.42, 9.92, 42.84], [0.46, 2.16, 43.04], [4.28, 9.89, 42.81], [2.35, 0.85, 41.72], [2.34, 3.46, 41.6], [6.04, 3.45, 41.56], [4.19, 0.87, 41.61], [0.51, 0.87, 41.61], [6.04, 0.9, 41.48], [0.59, 9.99, 40.23], [4.1, 2.22, 40.3], [4.12, 10.05, 40.18], [0.6, 2.17, 40.25], [6.04, 3.47, 39.04], [6.04, 0.86, 38.91], [2.35, 0.86, 38.89], [0.51, 3.47, 38.9], [4.2, 3.47, 38.9], [2.35, 3.47, 38.76], [4.29, 2.12, 37.59], [0.42, 10.03, 37.59], [0.42, 2.2, 37.5], [4.29, 9.95, 37.5], [2.35, 0.86, 36.33], [2.35, 3.47, 36.2], [6.04, 3.47, 36.18], [4.2, 0.86, 36.19], [0.51, 0.86, 36.19], [6.04, 0.86, 36.05], [0.6, 9.95, 34.88], [4.11, 2.2, 34.88], [4.11, 10.03, 34.79], [0.6, 2.12, 34.79], [6.04, 3.47, 33.62], [6.04, 0.86, 33.49], [2.35, 0.86, 33.47], [0.51, 3.47, 33.48], [4.2, 3.47, 33.48], [2.35, 3.47, 33.34], [4.29, 2.18, 32.11], [0.43, 10.04, 32.18], [0.41, 2.22, 32.06], [4.28, 9.99, 32.13], [2.35, 0.9, 30.92], [2.35, 3.42, 30.81], [6.06, 3.4, 30.74], [4.2, 0.86, 30.71], [0.5, 0.86, 30.71], [6.04, 0.84, 30.65], [0.64, 9.89, 29.52], [4.12, 2.14, 29.33], [4.05, 9.91, 29.51], [0.6, 2.12, 29.29], [6.0, 3.44, 28.15], [6.09, 1.0, 27.39], [2.28, 0.87, 27.84], [0.51, 8.82, 28.09], [4.2, 3.61, 28.24], [2.36, 8.45, 27.78], [0.5, 10.14, 26.89], [4.16, 10.3, 26.9], [0.53, 5.1, 45.38], [4.18, 5.09, 45.36], [6.04, 8.5, 44.59], [6.04, 6.04, 44.4], [2.35, 6.03, 44.35], [0.49, 8.84, 44.28], [4.22, 8.83, 44.26], [2.35, 8.53, 44.42], [4.25, 7.34, 43.08], [0.42, 4.71, 42.84], [0.46, 7.37, 43.04], [4.28, 4.68, 42.81], [2.35, 6.07, 41.72], [2.34, 8.67, 41.6], [6.04, 8.66, 41.56], [4.19, 6.09, 41.61], [0.51, 6.08, 41.61], [6.04, 6.11, 41.48], [0.59, 4.78, 40.23], [4.1, 7.43, 40.3], [4.12, 4.83, 40.18], [0.6, 7.38, 40.25], [6.04, 8.68, 39.04], [6.04, 6.08, 38.91], [2.35, 6.08, 38.89], [0.51, 8.68, 38.9], [4.2, 8.68, 38.9], [2.35, 8.68, 38.76], [4.29, 7.34, 37.59], [0.42, 4.81, 37.59], [0.42, 7.42, 37.5], [4.29, 4.73, 37.5], [2.35, 6.07, 36.33], [2.35, 8.68, 36.2], [6.04, 8.68, 36.18], [4.2, 6.08, 36.19], [0.51, 6.08, 36.19], [6.04, 6.08, 36.05], [0.6, 4.73, 34.88], [4.11, 7.42, 34.88], [4.11, 4.81, 34.79], [0.6, 7.34, 34.79], [6.04, 8.68, 33.62], [6.04, 6.08, 33.49], [2.35, 6.08, 33.47], [0.51, 8.68, 33.48], [4.2, 8.68, 33.48], [2.35, 8.68, 33.34], [4.29, 7.39, 32.12], [0.44, 4.82, 32.17], [0.4, 7.43, 32.06], [4.27, 4.8, 32.16], [2.34, 6.14, 30.86], [2.36, 8.7, 30.81], [6.03, 8.74, 30.74], [4.2, 6.09, 30.81], [0.5, 6.08, 30.78], [6.05, 6.06, 30.64], [0.62, 4.71, 29.48], [4.15, 7.35, 29.3], [4.1, 4.75, 29.57], [0.52, 7.34, 29.25], [6.0, 8.54, 27.94], [6.02, 6.07, 28.14], [2.33, 6.06, 28.14], [0.56, 3.49, 28.03], [4.17, 8.88, 28.07], [2.46, 3.42, 27.86], [0.37, 5.01, 26.91], [4.19, 5.07, 27.0]], "largest_force_eV_per_A": 0.069}, "notes_on_the_results": {"warnings": ["Gd₂Sn₂O₇'s bare levels, and so the dipole, are those of its partly filled plane, and may be far from a real surface's. So may the line-up, where the crystals hardly bond.", "LaAlO₃'s bare levels, and so the dipole, are those of its partly filled plane, and may be far from a real surface's. So may the line-up, where the crystals hardly bond.", "The joined cell has rearranged, moving an atom of O in Gd₂Sn₂O₇ by 1.4 Å, and another search could end elsewhere."]}, "run_times": ["structure search with the learned potential PET-MAD and D3 (250 atoms): 736 s on 16 vCPUs (Intel Xeon).", "r²SCAN+rVV10 potentials and edges of a bulk crystal in our DFT code (22 atoms): 8 s on 16 vCPUs (AMD EPYC).", "HSE06 band edges of a bulk crystal in our DFT code (22 atoms): 67 s on 60 vCPUs (AMD EPYC).", "r²SCAN+rVV10 potentials and edges of a bulk crystal in our DFT code (10 atoms): 9 s on 16 vCPUs (Intel Xeon).", "HSE06 band edges of a bulk crystal in our DFT code (10 atoms): 6 s on 16 vCPUs (AMD EPYC).", "r²SCAN+rVV10 relaxation of a slab in our DFT code, 8 runs (110 to 250 atoms): 518 to 4,173 s each on 16 vCPUs (AMD EPYC, Intel Xeon).", "r²SCAN+rVV10 single point of a slab in our DFT code, 4 runs (110 to 250 atoms): 127 to 1,875 s each on 16 vCPUs (AMD EPYC, Intel Xeon).", "r²SCAN+rVV10 relaxation of a slab in our DFT code, 3 runs (140 atoms): 111 to 201 s each on 16 vCPUs (Intel Xeon).", "r²SCAN+rVV10 single point of a slab in our DFT code, 3 runs (140 atoms): 89 to 92 s each on 16 vCPUs (Intel Xeon)."]}